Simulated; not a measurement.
{"material": "C2/m As₂Te₃(001) on P-4m2 Ga₂AsP(001) [zincblende (100)]", "family": "junctions of semiconductors and insulators", "design": {"substrate": "Ga2AsP", "film": "As2Te3", "fit": 1}, "method": "One abrupt interface between two stoichiometric slabs in vacuum, at 0 K, with the film strained to the substrate. Indices are on the axes of each space group's standard setting. Each crystal was relaxed beforehand in r²SCAN+rVV10 in VASP. The learned potential PET-MAD ranked its faces and endings, and with D3 chose the arrangement, and but for magnetic metals and some other magnets set the film's thinning and inner displacements and each slab's far face, which DFT holds as they are. r²SCAN+rVV10 in our DFT code (PAW, 480 eV, dipole correction) relaxed up to 6 Å on each side of the interface, and the same atoms of each slab alone, for up to three pairs of endings. The values are those of the pair with the highest work of separation less the cost of its two cuts, which is the potential's less what the bare slabs gain in DFT. Band edges are those of the unstrained bulk crystals in HSE06, plus any spin–orbit shift from r²SCAN in VASP, lined up by the atoms' potentials in each slab's middle, and followed to the interface along any field there.", "check_against_measurements": {"summary": "The valence offsets were compared with published measurements on 103 pairs, whatever face was measured, and the conduction offsets on 40, many of them derived from measured gaps. They were 0.91 and 0.93 eV off (root mean square). Half of the valence offsets were within 0.38 eV, but 19 missed by over 1 eV, and the worst by 3.9 eV. Sorted afterwards, those with a face that is said to be made neutral by a partly filled plane, or with a warning of a field, did no better than predicting no change, and those with a gap of over 6 eV were about 1.2 eV off. The work and the dipole are unchecked. About a fifth of the library was added after this comparison: most of its magnets, ordered alloys and semimetals, every crystal of over 24 atoms, and those with Pr, Nd or a noble gas.", "properties": {"valence offset": {"bar": "missed, with a mean error in a change of 0.92 eV, against a bar of 0.35 and 1.76 for predicting no change", "least_change_taken_as_resolved": "0.95 eV"}, "conduction offset": {"bar": "missed, with a mean error in a change of 0.70 eV, against a bar of 0.35 and 1.42 for predicting no change", "least_change_taken_as_resolved": "0.95 eV"}}}, "warnings": ["Spin–orbit coupling may close or invert As₂Te₃'s gap, which these edges don't allow for, so they may be out by a few tenths of an eV.", "Under this face, Ga₂AsP's ordered cell has planes with unlike shares of As and P, where a random alloy's are alike. So its bare levels and the values belong to this ordering and ending, and needn't be the alloy's.", "Ga₂AsP is a small ordered cell, which stands for a crystal whose mixed atoms are usually disordered. Its gap and band edges may differ from a random one's by a few tenths of an eV.", "Nothing tests how far the two crystals would react in time, or whether this interface could be grown. Other faces, endings or oxygen contents can give very different values."], "caution": "Some of these results are doubtful; see the notes after them.", "substrate": {"formula": "Ga2AsP", "space_group": "P-4m2", "lattice_lengths_A": [3.912, 3.912, 5.561], "face": "(001)", "cells_in_the_ending": 2, "outer_planes_before_relaxing": "Ga, P₂ at 1.3 Å, Ga₂ at 2.7 Å", "on_the_relaxed_bare_face": "each element's outermost atom lies at a depth of 0.0 Å for Ga, 0.2 Å for P and 3.1 Å for As", "hse06_gap_eV": 1.76, "r2scan_rvv10_gap_without_spin_orbit_coupling_eV": 1.45, "spin_orbit_coupling_included": true, "bare_ionisation_energy_eV": 5.08, "bare_electron_affinity_eV": 3.32}, "film": {"formula": "As2Te3", "space_group": "C2/m", "lattice_lengths_A": [14.653, 4.022, 10.022], "face": "(001)", "cells_in_the_ending": 1, "outer_planes_before_relaxing": "As, Te at 1.0 Å, Te at 1.5 Å, As at 3.0 Å", "on_the_relaxed_bare_face": "each element's outermost atom lies at a depth of 0.0 Å for As and 0.8 Å for Te", "note": "The lattice lengths are the unstrained crystal's, and the bare levels the strained film's.", "hse06_gap_eV": 0.67, "r2scan_rvv10_gap_without_spin_orbit_coupling_eV": 0.57, "spin_orbit_coupling_included": true, "bare_ionisation_energy_eV": 4.94, "bare_electron_affinity_eV": 4.27}, "fit": "3 cells of As₂Te₃(001) on 6 of Ga₂AsP(001), with [1-10] along [010], in 91.8 Å² and 186 atoms; the film is strained by +4.9% and −0.9% in the plane and −1.7% along its normal", "values": {"valence_offset_eV": -0.14, "conduction_offset_eV": -1.23, "work_of_separation_J_per_m2": 0.79, "shortest_distance_across_A": 2.39, "interface_dipole_eV": -0.28, "alignment": "between types I and II, as the two valence edges are nearly level"}, "standard_errors": {}, "definitions": {"valence_offset_eV": "The film's valence edge less the substrate's.", "conduction_offset_eV": "The film's conduction edge less the substrate's.", "work_of_separation_J_per_m2": "The energy to part the interface into two relaxed slabs, with the film still strained.", "shortest_distance_across_A": "The shortest distance between an atom of the substrate and one of the film.", "interface_dipole_eV": "How far joining raises the film's levels against the substrate's, from where a common vacuum level puts them."}, "search": ["the learned potential PET-MAD, with D3's dispersion, relaxed 32 placings of 2 pairs of endings, and has a work of separation of 0.81 J/m² for this one", "Ga₂AsP(001) is made neutral by a partly filled outer plane, and ends, before relaxing and in 2 cells of its face, in Ga, P₂ at 1.3 Å, Ga₂ at 2.7 Å", "As₂Te₃ ends, before relaxing and in one cell of its face, in As, Te at 1.0 Å, Te at 1.5 Å, As at 3.0 Å", "Ga₂AsP's indices are on its ordered cell's axes, and its (001) is the (100) face of its parent zincblende"], "other_endings": ["in the same DFT with Ga₂AsP ending in Ga, As₂ at 1.4 Å, Ga₂ at 2.9 Å, which ranks 0.08 J/m² behind: valence offset +0.01 eV, conduction offset −1.09 eV, dipole +0.02 eV and work of separation 0.71 J/m², with a bare ionisation energy of 4.93 eV for Ga₂AsP and As–As nearest across (its joined cell's furthest atom, of As, moved 2.23 Å; less sure, for a rearranged joined cell and the start of a reaction or of mixing)"], "bonding": "shortest distance across 2.39 Å (As–P, the film's atom first); contacts within 1.17 times their covalent radii and 0.7 Å of both atoms' shortest: As–P 4.4 per nm² at 2.39–2.41 Å, Te–Ga 5.4 per nm² at 2.64–2.78 Å, As–Ga 1.1 per nm² at 2.72 Å", "structure": {"cell_A": [[0.0, 7.824, 0.0], [-11.737, -3.912, 0.0], [0.0, 0.0, 64.0]], "symbols": "Ga As As Ga Ga P P Ga Ga As As Ga Ga P P Ga Ga As As Ga Ga P P Ga Ga As As Ga Ga P P Ga Ga As As Ga Ga P P Ga Ga As As Ga Ga P P Ga Ga As As Ga Ga P P Ga Ga As As Ga Ga P P Ga Ga As As Ga Ga P P Ga Ga As As Ga Ga P P Ga Ga As As Ga Ga P P Ga Ga As As Ga Ga P P Ga As Te Te As Te Te As Te Te As As Te Te As Te Te As Te Te As As Te Te As Te Te As Te Te As As Te Te As Te Te As Te Te As As Te Te As Te Te As Te Te As As Te Te As Te Te As Te Te As As Te Te As Te Te As Te Te As As Te Te As Te Te As Te Te As As Te Te As Te Te As Te Te As", "substrate_atoms": 96, "positions_from_the_learned_potential_A": [[-9.78, 3.92, 6.95], [-8.15, 0.0, 7.07], [-7.5, 3.92, 7.07], [-7.82, -1.95, 8.6], [-7.83, 1.96, 8.59], [-5.87, 1.95, 9.97], [-5.87, -1.95, 9.97], [-5.87, 3.91, 11.3], [-9.78, 3.91, 11.3], [-7.82, 0.0, 12.74], [-7.82, 3.91, 12.74], [-7.82, -1.96, 14.18], [-7.82, 1.96, 14.18], [-5.87, 1.96, 15.52], [-5.87, -1.96, 15.52], [-5.87, 3.91, 16.86], [-9.78, 3.91, 16.86], [-7.82, 0.0, 18.3], [-7.82, 3.91, 18.3], [-7.82, -1.96, 19.74], [-7.82, 1.96, 19.74], [-5.87, 1.96, 21.08], [-5.87, -1.96, 21.08], [-5.86, 3.9, 22.43], [-9.77, 3.91, 22.45], [-7.79, 0.0, 23.93], [-7.8, 3.9, 23.87], [-7.58, -2.0, 25.34], [-7.63, 1.99, 25.39], [-5.78, 1.82, 26.87], [-5.76, -1.8, 26.8], [-5.19, 3.93, 27.75], [-1.96, 3.92, 6.95], [-0.32, 0.0, 7.07], [-11.42, 0.01, 7.07], [-11.74, 1.96, 8.6], [-0.0, 1.96, 8.59], [-9.78, -1.96, 9.97], [-9.78, 1.96, 9.97], [-9.78, 0.0, 11.3], [-1.96, 3.91, 11.3], [0.0, 0.0, 12.74], [0.0, 3.91, 12.74], [0.0, 5.87, 14.18], [0.0, 1.96, 14.18], [-9.78, -1.96, 15.52], [-9.78, 1.96, 15.52], [-9.78, 0.0, 16.86], [-1.96, 3.91, 16.86], [0.0, 0.0, 18.3], [0.0, 3.91, 18.3], [0.0, 5.87, 19.74], [0.0, 1.96, 19.74], [-9.78, -1.96, 21.08], [-9.78, 1.96, 21.08], [-9.73, 0.0, 22.44], [-2.01, 3.91, 22.41], [-0.03, 0.04, 23.86], [-0.02, 3.91, 23.77], [-0.09, 5.84, 25.2], [-11.72, -1.88, 25.27], [-9.67, -1.85, 26.5], [-9.85, 2.02, 26.45], [-9.88, 0.15, 27.97], [-5.87, 0.0, 6.95], [-4.23, 3.92, 7.07], [-3.59, 0.01, 7.07], [-3.91, 1.96, 8.6], [-3.91, 5.87, 8.59], [-1.96, 5.86, 9.97], [-1.95, 1.96, 9.97], [-1.96, -0.0, 11.3], [-5.87, 0.0, 11.3], [-3.91, 3.91, 12.74], [-3.91, -0.0, 12.74], [-3.91, 1.96, 14.18], [-3.91, 5.87, 14.18], [-1.96, 5.87, 15.52], [-1.96, 1.96, 15.52], [-1.96, -0.0, 16.86], [-5.87, 0.0, 16.86], [-3.91, 3.91, 18.3], [-3.91, -0.0, 18.3], [-3.91, 1.96, 19.74], [-3.91, 5.87, 19.74], [-1.96, 5.87, 21.08], [-1.96, 1.96, 21.08], [-1.97, 0.01, 22.41], [-5.88, 0.0, 22.42], [-3.92, 3.87, 23.87], [-3.92, -0.02, 23.82], [-4.02, 1.88, 25.31], [-4.03, 5.86, 25.26], [-2.05, 5.77, 26.57], [-1.98, 1.92, 26.59], [-2.11, -0.08, 28.01], [-3.45, 3.87, 57.05], [-2.7, 6.19, 56.2], [-1.82, 2.2, 55.65], [-4.96, 6.09, 54.27], [-4.22, 0.68, 53.18], [-3.29, 4.49, 52.55], [-2.57, 6.93, 51.47], [-1.81, 1.6, 50.0], [-4.81, -1.1, 49.58], [-4.09, 1.21, 48.54], [-3.24, 4.74, 47.34], [-2.52, -0.76, 46.31], [-1.62, 3.06, 45.88], [-4.76, -0.97, 44.42], [-4.01, 1.47, 43.35], [-3.1, 5.29, 42.72], [-2.35, -0.1, 41.66], [-1.59, 2.39, 40.19], [-4.59, -0.31, 39.77], [-3.88, 2.0, 38.73], [-3.03, 5.53, 37.53], [-2.31, 0.03, 36.5], [-5.32, 5.15, 36.06], [-4.54, -0.18, 34.6], [-3.83, 2.26, 33.47], [-2.96, 6.01, 32.94], [-2.34, 0.29, 31.48], [-11.56, -1.11, 29.59], [-4.23, 0.29, 29.56], [-2.44, 3.83, 27.94], [-7.36, 5.17, 57.05], [-6.61, -0.33, 56.2], [-5.73, 3.5, 55.65], [-8.87, -0.43, 54.27], [-8.13, 1.98, 53.18], [-7.2, -2.03, 52.55], [-6.48, 0.41, 51.47], [-5.72, 2.9, 50.0], [-8.72, 0.2, 49.58], [-8.01, 2.51, 48.54], [-7.16, -1.78, 47.34], [-6.43, 0.54, 46.31], [-5.53, 4.36, 45.88], [-8.67, 0.34, 44.42], [-7.92, 2.77, 43.35], [-7.01, -1.23, 42.72], [-6.26, 1.21, 41.66], [-5.5, 3.7, 40.19], [-8.51, 0.99, 39.77], [-7.79, 3.31, 38.73], [-6.94, -0.99, 37.53], [-6.22, 1.33, 36.5], [-9.23, -1.37, 36.06], [-8.45, 1.13, 34.6], [-7.67, 3.46, 33.37], [-6.82, -0.56, 33.09], [-5.87, 2.19, 31.73], [-5.38, 4.49, 30.39], [-8.37, 1.5, 29.84], [-8.18, 3.92, 28.78], [-11.27, -1.35, 57.05], [-10.52, 0.98, 56.2], [-9.64, -3.02, 55.65], [-1.04, 4.79, 54.27], [-0.31, 7.2, 53.18], [-11.11, -0.73, 52.55], [-10.39, 1.72, 51.47], [-9.63, 4.21, 50.0], [-0.9, 5.42, 49.58], [-0.18, 7.73, 48.54], [-11.07, -0.48, 47.34], [-10.35, 1.84, 46.31], [-9.44, -2.16, 45.88], [-0.84, 5.55, 44.42], [-0.1, 0.17, 43.35], [-10.92, 0.07, 42.72], [-10.17, 2.51, 41.66], [-9.41, -2.83, 40.19], [-0.68, 6.21, 39.77], [-11.7, -3.21, 38.73], [-10.85, 0.32, 37.53], [-10.13, 2.64, 36.5], [-1.4, 3.85, 36.06], [-0.63, 6.35, 34.6], [-11.5, -3.06, 33.52], [-10.78, 0.76, 32.99], [-10.1, 3.18, 31.82], [-9.05, -2.11, 30.54], [-0.7, 6.58, 30.0], [-10.38, 4.0, 27.68]], "relaxed_positions_A": [[-9.78, 3.92, 6.95], [-8.15, 0.0, 7.07], [-7.5, 3.92, 7.07], [-7.82, -1.95, 8.6], [-7.83, 1.96, 8.59], [-5.87, 1.95, 9.97], [-5.87, -1.95, 9.97], [-5.87, 3.91, 11.3], [-9.78, 3.91, 11.3], [-7.82, 0.0, 12.74], [-7.82, 3.91, 12.74], [-7.82, -1.96, 14.18], [-7.82, 1.96, 14.18], [-5.87, 1.96, 15.52], [-5.87, -1.96, 15.52], [-5.87, 3.91, 16.86], [-9.78, 3.91, 16.86], [-7.82, 0.0, 18.3], [-7.82, 3.91, 18.3], [-7.82, -1.96, 19.74], [-7.82, 1.96, 19.74], [-5.87, 1.96, 21.08], [-5.87, -1.96, 21.08], [-5.86, 3.9, 22.43], [-9.76, 3.91, 22.45], [-7.79, 0.03, 23.93], [-7.79, 3.9, 23.89], [-7.61, -1.98, 25.33], [-7.61, 1.99, 25.42], [-5.77, 1.84, 26.92], [-5.76, -1.76, 26.77], [-5.16, 3.99, 27.67], [-1.96, 3.92, 6.95], [-0.32, 0.0, 7.07], [-11.42, 0.01, 7.07], [-11.74, 1.96, 8.6], [-0.0, 1.96, 8.59], [-9.78, -1.96, 9.97], [-9.78, 1.96, 9.97], [-9.78, 0.0, 11.3], [-1.96, 3.91, 11.3], [0.0, 0.0, 12.74], [0.0, 3.91, 12.74], [0.0, 5.87, 14.18], [0.0, 1.96, 14.18], [-9.78, -1.96, 15.52], [-9.78, 1.96, 15.52], [-9.78, 0.0, 16.86], [-1.96, 3.91, 16.86], [0.0, 0.0, 18.3], [0.0, 3.91, 18.3], [0.0, 5.87, 19.74], [0.0, 1.96, 19.74], [-9.78, -1.96, 21.08], [-9.78, 1.96, 21.08], [-9.73, 0.0, 22.44], [-2.0, 3.91, 22.41], [-0.02, 0.03, 23.86], [-0.02, 3.89, 23.8], [-0.04, 5.84, 25.2], [-11.72, -1.92, 25.31], [-9.68, -1.84, 26.54], [-9.81, 2.02, 26.49], [-9.93, 0.16, 28.03], [-5.87, 0.0, 6.95], [-4.23, 3.92, 7.07], [-3.59, 0.01, 7.07], [-3.91, 1.96, 8.6], [-3.91, 5.87, 8.59], [-1.96, 5.86, 9.97], [-1.95, 1.96, 9.97], [-1.96, 0.0, 11.3], [-5.87, 0.0, 11.3], [-3.91, 3.91, 12.74], [-3.91, 0.0, 12.74], [-3.91, 1.96, 14.18], [-3.91, 5.87, 14.18], [-1.96, 5.87, 15.52], [-1.96, 1.96, 15.52], [-1.96, 0.0, 16.86], [-5.87, 0.0, 16.86], [-3.91, 3.91, 18.3], [-3.91, 0.0, 18.3], [-3.91, 1.96, 19.74], [-3.91, 5.87, 19.74], [-1.96, 5.87, 21.08], [-1.96, 1.96, 21.08], [-1.96, 0.01, 22.41], [-5.89, 0.0, 22.41], [-3.92, 3.86, 23.88], [-3.92, -0.0, 23.81], [-4.02, 1.87, 25.33], [-4.02, 5.88, 25.23], [-2.02, 5.73, 26.53], [-2.0, 1.85, 26.63], [-2.14, -0.22, 28.01], [-3.55, 4.06, 57.26], [-2.8, 6.39, 56.41], [-1.92, 2.39, 55.86], [-5.05, 6.29, 54.47], [-4.32, 0.87, 53.39], [-3.39, 4.68, 52.76], [-2.66, 7.13, 51.68], [-1.9, 1.79, 50.21], [-4.91, -0.91, 49.79], [-4.19, 1.4, 48.75], [-3.34, 4.93, 47.55], [-2.62, -0.57, 46.52], [-1.72, 3.25, 46.09], [-4.85, -0.78, 44.63], [-4.11, 1.66, 43.56], [-3.19, 5.48, 42.93], [-2.45, 0.09, 41.86], [-1.69, 2.58, 40.4], [-4.69, -0.12, 39.98], [-3.97, 2.2, 38.93], [-3.13, 5.73, 37.74], [-2.4, 0.22, 36.71], [-5.41, 5.35, 36.27], [-4.64, 0.02, 34.81], [-3.87, 2.4, 33.69], [-3.07, 6.12, 33.2], [-2.42, 0.26, 31.58], [-11.68, -1.06, 29.6], [-4.46, -0.36, 29.53], [-2.45, 3.82, 27.91], [-7.46, 5.36, 57.26], [-6.71, -0.13, 56.41], [-5.83, 3.69, 55.86], [-8.97, -0.23, 54.47], [-8.23, 2.17, 53.39], [-7.3, -1.84, 52.76], [-6.58, 0.6, 51.68], [-5.82, 3.09, 50.21], [-8.82, 0.39, 49.79], [-8.1, 2.71, 48.75], [-7.25, -1.59, 47.55], [-6.53, 0.73, 46.52], [-5.63, 4.55, 46.09], [-8.77, 0.53, 44.63], [-8.02, 2.97, 43.56], [-7.11, -1.04, 42.93], [-6.36, 1.4, 41.86], [-5.6, 3.89, 40.4], [-8.6, 1.18, 39.98], [-7.89, 3.5, 38.93], [-7.04, -0.8, 37.74], [-6.32, 1.53, 36.71], [-9.33, -1.17, 36.27], [-8.55, 1.32, 34.81], [-7.83, 3.7, 33.6], [-6.84, -0.15, 33.03], [-6.06, 2.26, 32.2], [-4.98, 4.77, 30.3], [-8.45, 1.5, 29.95], [-8.16, 3.93, 28.93], [-11.37, -1.16, 57.26], [-10.62, 1.17, 56.41], [-9.74, -2.83, 55.86], [-1.14, 4.98, 54.47], [-0.4, 7.39, 53.39], [-11.21, -0.54, 52.76], [-10.49, 1.91, 51.68], [-9.73, 4.4, 50.21], [-1.0, 5.61, 49.79], [-0.28, 7.92, 48.75], [-11.17, -0.28, 47.55], [-10.44, 2.04, 46.52], [-9.54, -1.97, 46.09], [-0.94, 5.74, 44.63], [-0.19, 0.36, 43.56], [-11.02, 0.26, 42.93], [-10.27, 2.7, 41.86], [-9.51, -2.63, 40.4], [-0.78, 6.4, 39.98], [-11.8, -3.02, 38.93], [-10.95, 0.51, 37.74], [-10.23, 2.83, 36.71], [-1.5, 4.04, 36.27], [-0.72, 6.54, 34.81], [-11.73, -2.93, 33.47], [-10.89, 0.94, 33.19], [-10.24, 3.27, 31.92], [-9.15, -2.03, 30.6], [-0.77, 6.61, 30.13], [-10.3, 4.0, 27.75]], "largest_force_eV_per_A": 0.058}, "notes_on_the_results": {"known_limit": "Our DFT code often warns that a k-mesh, which is shifted off Γ, lacks the crystal's symmetry. For 107 bulk crystals with that warning, the HSE06 gaps were within 0.1 eV of VASP's. Its effect on the slabs is untested. ", "warnings": ["Ga₂AsP's bare levels, and so the dipole, are those of its partly filled plane, and may be far from a real surface's. So may the line-up, where the crystals hardly bond.", "The joined cell has rearranged, moving an atom of As in As₂Te₃ by 2.5 Å, and another search could end elsewhere.", "The crystals have begun to react or mix, and the values include that. These atoms have lost at least half of their shortest bonds to their own crystal, and are bonded to the other: 2 Te of As₂Te₃ (from As to Ga) and 2 As of As₂Te₃ (from Te to P)."]}, "run_times": ["structure search with the learned potential PET-MAD and D3 (186 atoms): 357 s on 16 vCPUs (AMD EPYC).", "r²SCAN+rVV10 potentials and edges of a bulk crystal in our DFT code, 2 runs (4 to 10 atoms): 6 to 7 s each on 16 vCPUs (AMD EPYC, Intel Xeon).", "HSE06 band edges of a bulk crystal in our DFT code, 2 runs (4 to 10 atoms): 6 to 19 s each on 16 vCPUs (AMD EPYC).", "r²SCAN+rVV10 relaxation of a slab in our DFT code, 5 runs (90 to 186 atoms): 75 to 1,539 s each on 16 vCPUs (AMD EPYC, Intel Xeon).", "r²SCAN+rVV10 single point of a slab in our DFT code, 5 runs (90 to 186 atoms): 67 to 714 s each on 16 vCPUs (AMD EPYC, Intel Xeon)."]}